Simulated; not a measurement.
{"series": "Adsorption of the compounds MI4 on Si(111), with one H on each top Si atom", "what_changes": "the central atom M", "about": "These values are gathered from the members' own records, and the series may have further members that aren't given here. A pair of members is compared in the methods that have both. The methods disagree on it if two put it in opposite orders, each by more than any stated margin, and it's otherwise too close to tell if one is within that margin. Signs are counted likewise. A percentage is null where the mean size is within the margin. Agreement between methods doesn't show that they're right.", "quantities": [{"quantity": "adsorption energy, in eV", "methods_and_checks": ["Plane-wave PAW DFT, with one adsorbate in a periodic slab's cell. A learned potential proposed the poses, r²SCAN+rVV10 relaxed the best, and the other functionals took its lowest structure, which they relaxed again on metals and left as it was elsewhere, so another form may be lower in them. Each value is for the lowest structure found in which the adsorbate stays whole, counted from the clean slab and the free adsorbate, and is negative for binding. A member that reacted in every start, or in effect in its lowest structure, is missing. Reactions weren't searched for and no barrier was calculated, so a member with no remark on a lower product may be only metastable too. Members can also differ in their cell, as each one's coverage shows, and unlike surfaces in their slab's thickness and in how fully they're ended."], "members": [{"member": "SiI4", "note": "0.9 per nm²; no bond to the surface; its class is unchecked against measurements", "r²SCAN+rVV10": -0.41, "rev-vdW-DF2": -0.43, "RPBE-D3": -0.47, "HSE06-D3": -0.72, "ωB97M-V": -0.54}, {"member": "TiI4", "note": "0.9 per nm²; no bond to the surface; its class is unchecked against measurements", "r²SCAN+rVV10": -0.42, "rev-vdW-DF2": -0.44, "RPBE-D3": -0.5, "HSE06-D3": -0.76, "ωB97M-V": -0.56}, {"member": "HfI4", "note": "0.9 per nm²; no bond to the surface; its class is unchecked against measurements", "r²SCAN+rVV10": -0.41, "rev-vdW-DF2": -0.43, "RPBE-D3": -0.48, "HSE06-D3": -0.75, "ωB97M-V": -0.55}], "agreement": {"margin": 0.05, "all methods": {"on_each_member's_sign": {"agree": 3, "disagree": 0}, "on_each_pair's_order": {"agree": 0, "disagree": 0, "too_close_to_tell": 3}}, "rev-vdW-DF2 against r²SCAN+rVV10": {"on_each_member's_sign": {"agree": 3, "disagree": 0}, "on_each_pair's_order": {"agree": 0, "disagree": 0, "too_close_to_tell": 3}, "mean_difference": -0.02, "mean_absolute_difference_as_percent_of_the_mean_size": 4.8, "mean_absolute_difference_in_changes_between_members_as_percent_of_their_mean_size": null}, "RPBE-D3 against r²SCAN+rVV10": {"on_each_member's_sign": {"agree": 3, "disagree": 0}, "on_each_pair's_order": {"agree": 0, "disagree": 0, "too_close_to_tell": 3}, "mean_difference": -0.07, "mean_absolute_difference_as_percent_of_the_mean_size": 16.9, "mean_absolute_difference_in_changes_between_members_as_percent_of_their_mean_size": null}, "HSE06-D3 against r²SCAN+rVV10": {"on_each_member's_sign": {"agree": 3, "disagree": 0}, "on_each_pair's_order": {"agree": 0, "disagree": 0, "too_close_to_tell": 3}, "mean_difference": -0.33, "mean_absolute_difference_as_percent_of_the_mean_size": 79.8, "mean_absolute_difference_in_changes_between_members_as_percent_of_their_mean_size": null}, "ωB97M-V against r²SCAN+rVV10": {"on_each_member's_sign": {"agree": 3, "disagree": 0}, "on_each_pair's_order": {"agree": 0, "disagree": 0, "too_close_to_tell": 3}, "mean_difference": -0.137, "mean_absolute_difference_as_percent_of_the_mean_size": 33.1, "mean_absolute_difference_in_changes_between_members_as_percent_of_their_mean_size": null}}}]}